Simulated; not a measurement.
{"formula": "LaYGa", "space_group": "Pnma", "property": "orbital make-up of the electronic states", "method": {"name": "r²SCAN, with Löwdin's projections of the states", "program": "our DFT code", "known_error": "In our tests on 61 crystals, our DFT code and VASP agreed within 0.05 eV on a centre and 1 point on a share nine times in ten, but another choice of orbitals often changes a share by 10 to 60% of itself, and typically moves a centre by 0.1 eV, or by 0.3 for an early metal's d and 0.7 for a metal's p."}, "notes": ["Our DFT code projects the states on free atoms' orbitals, made orthogonal by Löwdin's method, and our own script averages over energy, so counts and shares are approximate.", "A shell's centre is the mean energy of the middle 80% of its filled states, over all its element's atoms, and its marks are the means around their 10% and 90% points. Its count includes its share of the bonds, so a formally empty shell has one too.", "Energies are from the Fermi level, and states are counted down to −12 eV, or −17 for La 5d, Y 4d, Ga 4s and Ga 4p. A shell may have gaps between its marks, so its centre is a mean and needn't be a level. Weight in a distant band can pull a mark far out, and the centre too.", "Densities of states are of both spins, and are converged to about 5%, except beside narrow peaks and in dips. Those at the Fermi level are averaged over about 0.1 eV, so beside a steep edge they take in its tail.", "The rest of the states lies in shells that aren't named, such as most elements' outer s, or in no orbital, as between the atoms. Most metals' empty p shells aren't projected on, so their neighbours' counts and shares take in part of that weight.", "The d shells of La and Y are wide enough to take in part of the neighbours' states, so their weight in the filled states and at the Fermi level can be too high.", "The f shell of La is empty in the free atom, so its count is mixed in from other states, and its weight in the filled states and at the Fermi level depends much on the projection.", "The remaining notes are on the crystal's structure and ground state.", "r²SCAN can give a metal moments that are too large, or that the real one lacks, and can choose the wrong order."], "structure": {"cell": {"a": 8.292, "b": 4.788, "c": 8.801}, "sites": [["La", "4c", 0.0239, 0.25, 0.1649], ["Y", "4c", 0.1442, 0.25, 0.5755], ["Ga", "4c", 0.2806, 0.25, 0.887]], "relaxed_in": "r²SCAN", "starting_structure": "a guess, made by putting other elements into another crystal's structure, and relaxing or resizing it with learned potentials"}, "values": {"filled_shells": {"La 5d": {"electrons_per_atom": 2.1, "centre_eV": -1.36, "lower_mark_eV": -4.3, "upper_mark_eV": -0.4}, "La 4f": {"electrons_per_atom": 0.1, "centre_eV": -0.98, "lower_mark_eV": -2.8, "upper_mark_eV": -0.3}, "Y 4d": {"electrons_per_atom": 1.9, "centre_eV": -1.52, "lower_mark_eV": -4.9, "upper_mark_eV": -0.5}, "Ga 4s": {"electrons_per_atom": 1.2, "centre_eV": -6.07, "lower_mark_eV": -6.5, "upper_mark_eV": -5.2}, "Ga 4p": {"electrons_per_atom": 2.5, "centre_eV": -1.41, "lower_mark_eV": -2.6, "upper_mark_eV": -0.6}}, "states_at_the_fermi_level_per_eV_per_atom": 0.37, "mean_states_per_eV_per_atom_in_ranges_from_the_fermi_level": {"−1.5 to 0 eV": 1.0, "−0.3 to 0 eV": 0.33, "0 to 0.3 eV": 0.91, "0 to 1.5 eV": 1.18}, "shares_at_the_fermi_level_percent": {"La 5d": 39, "Y 4d": 37, "Ga 4p": 13, "La 4f": 4, "Ga 4s": 1, "the rest": 6}, "states_at_the_fermi_level_per_eV_per_atom_of_its_element": {"La 5d": 0.44, "La 4f": 0.048, "Y 4d": 0.41, "Ga 4s": 0.011, "Ga 4p": 0.14}}, "ground_state": {"method": "r²SCAN", "program": "our DFT code", "energy_above_hull_meV_per_atom": 2, "magnetic_order": "ferromagnetic"}, "notes_on_the_results": {"notes": ["Within 1.5 eV of the Fermi level the density of states, per eV and atom and averaged over about 0.1 eV, is highest (1.66) at the upper end of that range. Within 1.5 eV of the Fermi level it is lowest (0.26) at −0.10 eV."]}, "run_times": {"this_property": ["Our DFT code, r²SCAN single point with density of states (12 atoms, 160 k-points, 896-point k-mesh for the density of states, spin-polarised): 1.9 min on 16 vCPUs (AMD EPYC)."]}}